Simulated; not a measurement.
{"series": "Core-level shifts of Cd in wurtzite GaN", "what_changes": "its site, its partner and the charge", "about": "These values are gathered from the members' own records, and the series may have further members that aren't given here. A pair of members is compared in the methods that have both. The methods disagree on it if two put it in opposite orders, each by more than any stated margin, and it's otherwise too close to tell if one is within that margin. Signs are counted likewise. A percentage is null where the mean size is within the margin. Agreement between methods doesn't show that they're right.", "quantities": [{"quantity": "its Cd 3d shift, against the line of Cd_Ga(-1) in the same crystal, in eV", "methods_and_checks": ["Each is a ΔSCF shift in VASP, with a whole core hole, on r²SCAN's structure in a cell of 156 sites, and is positive for a higher binding energy. A small v is a vacancy. This method missed its lab check: r²SCAN's shifts of hosts' atoms were a mean 56% off those measured for the same bonds at surfaces, at interfaces and in films, mostly too large at charged defects and too small at neutral ones, and its shifts of guests were 89% off. That of Si–H in silicon had the wrong sign, and no metal's line was checked."], "members": [{"member": "Al_Ga–Cd_Ga(-1)", "note": "The Cd has 4 N at 2.18 to 2.19 Å.", "r²SCAN": 0.03, "HSE06": 0.03, "PBEsol": 0.03}, {"member": "B_Ga–Cd_Ga(-1)", "note": "The Cd has 4 N at 2.19 to 2.21 Å.", "r²SCAN": 0.09, "HSE06": 0.09, "PBEsol": 0.08}, {"member": "Cd_Ga–Be_i(+1)", "note": "The Cd has 4 N at 2.17 to 2.30 Å.", "r²SCAN": 1.05, "HSE06": 1.07, "PBEsol": 1.02}, {"member": "Cd_Ga–F_N(+1)", "note": "The Cd has 3 N at 2.13 to 2.14 Å and 1 F at 2.39 Å.", "r²SCAN": 1.47, "HSE06": 1.51, "PBEsol": 1.4}, {"member": "Cd_Ga–F_N(-1)", "note": "The Cd has 3 N at 2.17 to 2.26 Å and 1 F at 2.24 Å.", "r²SCAN": 0.21, "HSE06": 0.19, "PBEsol": 0.18}, {"member": "Cd_Ga–Ga_i(+2)", "note": "The Cd has 5 N at 2.05 to 2.43 Å and 5 Ga at 2.40 to 2.62 Å.", "r²SCAN": 2.82, "HSE06": 2.89, "PBEsol": 2.7}, {"member": "Cd_Ga–Ga_i(0)", "note": "The Cd has 4 N at 2.12 to 2.29 Å and 1 Ga at 2.71 Å.", "r²SCAN": 0.99, "HSE06": 1.02, "PBEsol": 0.94}, {"member": "Cd_Ga–Ge_Ga(0)", "note": "The Cd has 4 N at 2.17 to 2.22 Å.", "r²SCAN": 0.47, "HSE06": 0.48, "PBEsol": 0.46}, {"member": "Cd_Ga–H_i(0)", "note": "The Cd has 4 N at 2.16 to 2.36 Å.", "r²SCAN": 1.01, "HSE06": 1.02, "PBEsol": 0.95}, {"member": "Cd_Ga–Li_i(0)", "note": "The Cd has 4 N at 2.13 to 2.25 Å and 1 Li at 2.40 Å.", "r²SCAN": 0.72, "HSE06": 0.73, "PBEsol": 0.69}, {"member": "Cd_Ga–O_N(0)", "note": "The Cd has 3 N at 2.16 Å and 1 O at 2.28 Å.", "r²SCAN": 0.83, "HSE06": 0.85, "PBEsol": 0.78}, {"member": "Cd_Ga–S_N(0)", "note": "The Cd has 3 N at 2.14 to 2.15 Å and 1 S at 2.42 Å.", "r²SCAN": 0.75, "HSE06": 0.76, "PBEsol": 0.74}, {"member": "Cd_Ga–Sc_Ga(-1)", "note": "The Cd has 4 N at 2.18 Å.", "r²SCAN": 0.06, "HSE06": 0.06, "PBEsol": 0.06}, {"member": "Cd_Ga–Si_Ga(0)", "note": "The Cd has 4 N at 2.17 to 2.23 Å.", "r²SCAN": 0.51, "HSE06": 0.52, "PBEsol": 0.5}, {"member": "Cd_Ga–Sn_Ga(0)", "note": "The Cd has 4 N at 2.16 to 2.21 Å.", "r²SCAN": 0.46, "HSE06": 0.47, "PBEsol": 0.45}, {"member": "Cd_Ga–v_N(+2)", "note": "The Cd has 3 N at 2.14 Å.", "r²SCAN": 2.05, "HSE06": 2.16, "PBEsol": 1.93}, {"member": "Cd_Ga–v_N(0)", "note": "The Cd has 3 N at 2.24 Å and 3 Ga at 2.84 to 2.87 Å.", "r²SCAN": 1.11, "HSE06": 1.12, "PBEsol": 1.03}], "agreement": {"margin": 0.1, "all methods": {"on_each_member's_sign": {"agree": 14, "disagree": 0, "too_close_to_tell": 3}, "on_each_pair's_order": {"agree": 120, "disagree": 0, "too_close_to_tell": 16}}, "HSE06 against r²SCAN": {"on_each_member's_sign": {"agree": 14, "disagree": 0, "too_close_to_tell": 3}, "on_each_pair's_order": {"agree": 121, "disagree": 0, "too_close_to_tell": 15}, "mean_difference": 0.02, "mean_absolute_difference_as_percent_of_the_mean_size": 2.6, "mean_absolute_difference_in_changes_between_members_as_percent_of_their_mean_size": 3.7}, "PBEsol against r²SCAN": {"on_each_member's_sign": {"agree": 14, "disagree": 0, "too_close_to_tell": 3}, "on_each_pair's_order": {"agree": 120, "disagree": 0, "too_close_to_tell": 16}, "mean_difference": -0.0406, "mean_absolute_difference_as_percent_of_the_mean_size": 4.7, "mean_absolute_difference_in_changes_between_members_as_percent_of_their_mean_size": 5.4}}}]}